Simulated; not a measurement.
{"reaction": "TiI4 + SiH3 → TiI3 + SiH3I", "what": "Abstraction in the gas: SiH3 takes I from Ti.", "about": "One reaction of two uncharged molecules in the gas. The first is a precursor for atomic layer or chemical vapour deposition, a fragment of one or the product of its earlier exchanges, and the other a co-reactant, etchant, by-product or radical that it may meet. Such reactions run where doses overlap, and are only analogues of those on a surface. The reaction was listed by rule, so the same pair may react faster in another way, and its molecules may never have been made. Each is taken as a monomer, though some, such as BH3 and many of Al's, dimerise. Formulas show which atoms are joined, and no multiple bonds.", "method": {"program": "PySCF 2.15.1, in Gaussian basis sets with density fitting. Elements beyond Kr have scalar-relativistic core potentials, and lighter ones no relativity.", "search": "The learned potential OrbMol-v2 searched each molecule's shapes, conformers and spins. It sought the path from random guesses with the bonds half made, and by drawing the free molecules together, and followed each saddle down on both sides. Isomers of one complex are taken to interconvert freely.", "structures": "The lowest few forms of each molecule and the lowest path's saddles were relaxed in ωB97X-D3(BJ), in def2-TZVP with def2-SVP on C and H. So were that path's intermediates, and the reactants' complex and the deepest one where the potential binds them by over 34 kJ/mol, in one whole spin. That functional also gave the harmonic vibrations (by finite differences), the dipoles, the Mayer bond orders and the Hirshfeld charges, whose free atoms are spherical, spin-restricted Hartree–Fock ones.", "energies": "Single points on those structures in def2-TZVPD, with no counterpoise correction. ωB97M-V is the main method, and each molecule has the spin that is lowest in it. Open shells are unrestricted, and so is a singlet saddle, pair's complex or molecule with a partly filled d shell, where ωB97X-D3(BJ) finds that lower. Those states were tested for stability only in that functional, from which the others start. The d⁰ molecules of Cr, Ru and Os were tested too, unless a doubt says otherwise, but are taken as open shells only where all four functionals prefer that by 8 kJ/mol or more, since exact exchange favours it. Other singlet molecules are restricted and untested. r²SCAN has no exact exchange, and usually puts barriers too low. Spin–orbit coupling is left out, but for the levels of free O, OH and halogen atoms, which are from separate first-order PBE0 runs in our DFT code.", "CCSD(T)": "On restricted Hartree–Fock orbitals with a frozen core, in def2-TZVPP, plus MP2's change on going to def2-QZVPP. It isn't extrapolated to a complete basis. Transition metals' outer s and p shells, and the d shells of Ga to Br and In to I, are correlated in these valence bases with no counterpoise correction, which overbinds their saddles and complexes (by up to 26 kJ/mol, or 39%, in a few tests in MP2).", "thermal_terms": "Ideal gases at 1 bar, of rigid rotors with unscaled harmonic vibrations, each in one conformer. The entropy of modes under about 100 cm⁻¹ is damped by Grimme's formula. All the methods share these terms.", "rates": "Transition-state theory from the free reactants over each saddle, with Eckart's tunnelling. That is in series with their meeting, as hard spheres 5 Å across, and with the products' parting, by detailed balance with such a meeting (or for a single product, with its falling apart at kT/h). They're forward rates, in the limit of high pressure, with any complex in a steady state. An error of 10 kJ/mol changes one eightfold at 300 °C. The shared entropies' error can be tenfold too, and isn't in the spread."}, "known_errors": ["Against measurements on small molecules, ωB97M-V missed three of our five marks. Its reaction enthalpies are off by 7 kJ/mol on average (8%) in 27 cases with no transition metal, which passed, and by 20 (24%) in 14 with one, which missed. Its 16 rates of abstraction are off threefold on average, which passed. Its 12 other rates are off twentyfold, and their changes between like cases by 106%, which missed. The worst are its only two of transition metals: Ti(NMe2)4 with NH3 is ten million times too slow, for no known reason, and Fe(CO)4 with H2, which changes spin, 20,000 times too fast. Its 20 activation energies are off by 7 kJ/mol (42%), which missed. In that order CCSD(T), which lacks that Ti case, is off by 6%, 16%, elevenfold, eightfold and 21%. Four more cases have no calculated rate. Nearly all the rates are of silanes and germanes, and none is of Mo, W, Ru, Rh or Ir, nor of an exchange between centres, a silylation, an addition to an oxo or a transfer of O.", "In 47 random cases with a rate, most of them small, a separate search from other random starts gave one over ten times higher in 1 (2%), by 300,000 times, and over ten times lower in 2.", "DFT refines only the potential's lowest saddle for a stage, unless that fails. "], "molecules": {"TiI4": {"spin": "singlet", "reacting_bonds": ["Ti–I 2.49 Å, order 1.33"], "dipole_D": 0.0, "symmetry_number": 12}, "SiH3": {"spin": "doublet", "dipole_D": 0.01, "symmetry_number": 3}, "TiI3": {"spin": "doublet", "dipole_D": 0.0, "symmetry_number": 6}, "SiH3I": {"spin": "singlet", "reacting_bonds": ["Si–I 2.42 Å, order 1.14"], "charges_e": ["Si +0.28"], "dipole_D": 1.18, "symmetry_number": 3}}, "reaction_enthalpy_at_298_K_kJ_mol": {"ωB97M-V": -118.3, "PBE0-D3(BJ)": -79.7, "r²SCAN-D4": -44.4, "CCSD(T)": -60.5, "range": "73.9 kJ/mol, 98% of their mean size", "signs": "agree"}, "of_which_zero_point_kJ_mol": 8.1, "reaction_entropy_at_298_K_J_mol_K": 25.4, "ωB97M-V_reaction_free_energy_at_1_bar_kJ_mol": {"100 °C": -128.3, "200 °C": -131.5, "300 °C": -134.7, "400 °C": -138.0}, "paths": [{"whole_spin": "doublet", "tries": 64, "path": "The lowest found. A lower one may exist.", "stages": [{"no_barrier": "On the potential the free reactants can fall together into the products' complex with no barrier. ωB97X-D3(BJ) single points at 16 places on that approach, from +5 to -187 kJ/mol over those molecules in their lowest spins, show none over 4 kJ/mol, though one between two of them wouldn't show, and that functional and basis tend to bind more than ωB97M-V does."}], "lowest_complexes_found": [{"what": "the products' complex", "enthalpy_over_the_free_reactants_at_298_K_kJ_mol": {"ωB97M-V": -168.7, "PBE0-D3(BJ)": -132.9, "r²SCAN-D4": -81.7, "range": "87.0 kJ/mol, 68% of their mean size", "signs": "agree"}, "entropy_at_298_K_J_mol_K": -120.8, "parting": ["Ti–I 2.74 Å, order 0.58"], "forming": ["Si–I 2.47 Å, order 0.97"], "charge_on_the_first_reactants_atoms_e": -0.16, "spin_on_them": 0.99}, {"what": "the reactants' complex", "enthalpy_over_the_free_reactants_at_298_K_kJ_mol": {"ωB97M-V": -3.5, "PBE0-D3(BJ)": -8.8, "r²SCAN-D4": -2.5, "range": "6.3 kJ/mol, of values near zero", "signs": "agree"}, "entropy_at_298_K_J_mol_K": -99.1, "parting": ["Ti–I 2.49 Å, order 1.30"], "forming": ["Si–I 3.63 Å, order 0.05"], "charge_on_the_first_reactants_atoms_e": 0.06, "spin_on_them": 0.06}]}], "rates": {"no_saddle": "The methods enter only by the reaction's free energy, so their agreement says nothing of the rate's error.", "°C": [100, 200, 300, 400], "log10_rate_constant_cm3_per_molecule_and_s": {"hard spheres": [-9.4, -9.3, -9.3, -9.3]}, "ωB97M-V_log10_chance_per_collision": [0.0, 0.0, 0.0, 0.0], "ωB97M-V_limited_at_300_°C_by": "the reactants' meeting, so this is only a ceiling, and the need to line up can make the real rate far lower"}, "notes_on_the_results": {"doubts": ["TiI4 didn't converge in PW6B95-D3(BJ)."]}, "run_times": ["search over shapes, conformers and spins, with the learned potential OrbMol-v2, 4 runs (4 to 5 atoms): 12 to 17 s each on 4 vCPUs (AMD EPYC).", "ωB97X-D3(BJ) relaxations and vibrations, and single points in four functionals, in PySCF (5 atoms): 1,523 s on 8 vCPUs (Intel Xeon).", "ωB97X-D3(BJ) relaxations and vibrations, and single points in four functionals, in PySCF, 2 runs (4 to 5 atoms): 22 to 50 s each on 4 vCPUs (AMD EPYC).", "ωB97X-D3(BJ) relaxations and vibrations, and single points in four functionals, in PySCF (4 atoms): 808 s on 16 vCPUs (AMD EPYC).", "search for a reaction's path, with the learned potential OrbMol-v2 (9 atoms): 117 s on 16 vCPUs (AMD EPYC).", "ωB97X-D3(BJ) single points along a path, in PySCF (9 atoms): 3,101 s on 8 vCPUs (Intel Xeon).", "ωB97X-D3(BJ) relaxation of a complex, its vibrations, and single points in four functionals, in PySCF, 2 runs (9 atoms): 2,837 to 3,522 s each on 8 vCPUs (Intel Xeon).", "CCSD(T) in a triple-zeta basis, and MP2 in that and a quadruple-zeta one, in PySCF, 2 runs (4 to 5 atoms): 2,501 to 3,344 s each on 16 vCPUs (AMD EPYC).", "CCSD(T) in a triple-zeta basis, and MP2 in that and a quadruple-zeta one, in PySCF, 2 runs (4 to 5 atoms): 16 to 39 s each on 4 vCPUs (AMD EPYC)."]}